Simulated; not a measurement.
{"formula": "Y3NbO7", "space_group": "P-1", "property": "phonon spectrum", "method": {"name": "harmonic phonons by finite displacements in r²SCAN", "program": "Our DFT code for the forces and phonopy 4.13 for the interpolation, with our own scripts for the force constants and sums", "known_error": "In our tests of r²SCAN, 11 of 136 crystals with a measured structure had an imaginary mode, and in 7 crystals whose lowest mode was at 20i to 73i cm⁻¹, VASP's lay within 9 cm⁻¹ of it."}, "notes": ["The force constants are from frozen waves at 8 distinct wavevectors, on a superlattice that is at least 12 Å across.", "The LO–TO splitting is from Born charges and ε∞ found by perturbation theory in our DFT code with r²SCAN.", "The zone's boundary is listed only where a wave doubles the cell.", "The dispersion's lines are in the reciprocal axes of the conventional cell, and run from Γ up to the wave that doubles the primitive cell. A point with * is interpolated, which is least sure for the lowest branches, and can make a real mode imaginary. At ζ = 0 the longitudinal modes have their shift for that direction.", "A negative frequency is an imaginary one.", "Wavevectors q are in the reciprocal axes of the conventional cell.", "The remaining notes are on the crystal's structure and ground state.", "In a wide-gap oxide of Ti, V, Nb, Ta, Mo or W, the gap in r²SCAN is typically 0 to 15% below the measured edge of absorption, by our tests."], "caution": "Some of these results are doubtful; see the notes after them.", "values": {"has_imaginary_modes": true, "most_imaginary_frequency_cm-1": -24, "most_imaginary_at": "q = (1/2, 1/2, 1/2)", "highest_frequency_cm-1": 868, "optical_frequencies_at_gamma_cm-1": [70, 78, 103, 113, 124, 127, 129, 136, 144, 157, 161, 166, 170, 173, 188, 193, 208, 221, 223, 232, 235, 243, 249, 255, 265, 278, 278, 283, 294, 301, 301, 316, 328, 342, 345, 347, 362, 363, 364, 378, 383, 388, 389, 422, 423, 443, 453, 462, 471, 478, 508, 508, 521, 538, 558, 562, 580, 619, 630, 644, 649, 750, 867], "frequencies_at_zone_boundary_cm-1": {"q = (1/2, 1/2, 1/2)": [-24, 55, 106, 107, 113, 117, 120, 122, 137, 141, 146, 147, 149, 155, 156, 161, 180, 196, 200, 207, 222, 230, 234, 242, 243, 253, 256, 267, 281, 283, 294, 299, 301, 310, 321, 324, 345, 349, 352, 355, 364, 365, 372, 389, 390, 411, 412, 423, 440, 447, 464, 466, 519, 520, 539, 544, 561, 595, 601, 601, 613, 618, 688, 688, 822, 826], "q = (0, 1/2, 1/2)": [37, 68, 98, 99, 109, 110, 124, 124, 127, 131, 148, 150, 161, 162, 168, 175, 198, 199, 205, 207, 214, 219, 231, 237, 240, 255, 262, 265, 270, 280, 289, 292, 308, 318, 326, 327, 334, 350, 350, 362, 369, 372, 383, 385, 405, 406, 422, 431, 441, 447, 472, 478, 499, 509, 526, 527, 548, 559, 600, 604, 622, 651, 678, 680, 823, 829], "q = (1/2, 0, 0)": [49, 80, 80, 91, 95, 103, 123, 126, 126, 135, 138, 145, 146, 151, 153, 169, 175, 178, 195, 198, 209, 217, 232, 242, 243, 246, 247, 263, 273, 293, 296, 296, 310, 315, 326, 327, 330, 339, 352, 361, 375, 376, 380, 388, 389, 404, 419, 430, 446, 459, 466, 496, 497, 508, 526, 539, 563, 593, 594, 601, 604, 624, 637, 738, 747, 864], "q = (0, 1/2, 0)": [60, 67, 83, 96, 99, 106, 109, 123, 126, 129, 136, 157, 159, 161, 167, 175, 180, 186, 199, 203, 226, 231, 232, 233, 240, 247, 262, 264, 277, 278, 287, 293, 297, 303, 313, 323, 337, 338, 360, 363, 373, 374, 384, 388, 402, 419, 441, 443, 444, 457, 465, 477, 483, 517, 526, 532, 549, 562, 575, 616, 634, 646, 657, 680, 748, 867], "q = (1/2, 1/2, 0)": [67, 75, 90, 100, 105, 107, 113, 128, 133, 136, 138, 145, 150, 150, 157, 162, 166, 181, 197, 208, 220, 225, 233, 240, 241, 253, 257, 263, 268, 278, 280, 300, 304, 308, 320, 321, 340, 346, 349, 370, 372, 377, 378, 381, 386, 405, 418, 439, 444, 452, 456, 505, 509, 522, 526, 531, 554, 599, 600, 610, 620, 621, 637, 730, 744, 864], "q = (0, 0, 1/2)": [69, 72, 81, 83, 102, 105, 112, 122, 130, 139, 143, 144, 151, 168, 180, 180, 193, 201, 203, 211, 219, 220, 227, 238, 245, 247, 255, 260, 274, 282, 287, 303, 309, 311, 322, 334, 340, 347, 355, 364, 368, 370, 383, 390, 400, 405, 415, 429, 448, 449, 470, 475, 500, 507, 520, 533, 544, 552, 587, 590, 623, 639, 681, 684, 834, 835], "q = (1/2, 0, 1/2)": [81, 86, 98, 101, 107, 108, 117, 122, 131, 133, 138, 141, 156, 158, 160, 174, 194, 196, 202, 210, 217, 221, 232, 232, 239, 251, 263, 270, 283, 284, 292, 300, 303, 308, 317, 330, 336, 344, 345, 347, 365, 370, 381, 386, 404, 409, 419, 428, 437, 445, 454, 463, 506, 520, 534, 539, 560, 587, 592, 606, 621, 626, 683, 683, 826, 830]}, "dispersion_cm-1": {"(ζ, 0, 0)": {"ζ = 0": [0, 0, 0, 71, 78, 103, 113, 124, 129, 129, 135, 144, 157, 161, 166, 170, 174, 188, 193, 217, 221, 223, 232, 235, 249, 252, 265, 267, 278, 280, 285, 294, 301, 314, 316, 330, 342, 346, 358, 362, 364, 372, 378, 383, 389, 421, 423, 443, 453, 459, 466, 478, 502, 508, 513, 538, 547, 558, 580, 604, 619, 644, 649, 721, 750, 867], "ζ = 1/4*": [46, 51, 69, 82, 93, 104, 117, 120, 127, 135, 138, 143, 148, 151, 155, 164, 173, 183, 198, 209, 217, 227, 233, 236, 245, 252, 254, 265, 274, 282, 289, 295, 306, 315, 320, 332, 335, 347, 358, 363, 365, 372, 379, 383, 391, 412, 419, 440, 450, 454, 468, 487, 499, 508, 525, 537, 556, 569, 584, 603, 617, 635, 644, 728, 750, 866], "ζ = 1/2": [49, 80, 80, 91, 95, 103, 123, 126, 126, 135, 138, 145, 146, 151, 153, 169, 175, 178, 195, 198, 209, 217, 232, 242, 243, 246, 247, 263, 273, 293, 296, 296, 310, 315, 326, 327, 330, 339, 352, 361, 375, 376, 380, 388, 389, 404, 419, 430, 446, 459, 466, 496, 497, 508, 526, 539, 563, 593, 594, 601, 604, 624, 637, 738, 747, 864]}, "(0, ζ, 0)": {"ζ = 0": [0, 0, 0, 71, 92, 103, 113, 124, 129, 130, 135, 151, 157, 166, 168, 170, 179, 188, 206, 214, 221, 230, 232, 242, 244, 249, 265, 270, 278, 280, 283, 294, 301, 303, 321, 342, 342, 345, 354, 362, 363, 378, 383, 385, 389, 419, 423, 438, 443, 453, 471, 478, 507, 508, 521, 538, 543, 562, 580, 619, 629, 644, 649, 687, 750, 867], "ζ = 1/4*": [45, 50, 69, 81, 91, 95, 113, 122, 126, 135, 138, 147, 160, 161, 167, 173, 182, 194, 197, 208, 217, 230, 232, 241, 243, 254, 259, 266, 276, 283, 288, 294, 296, 300, 319, 334, 338, 346, 351, 363, 367, 372, 387, 391, 399, 419, 429, 436, 449, 450, 472, 476, 493, 519, 520, 531, 549, 555, 584, 618, 629, 646, 652, 684, 749, 868], "ζ = 1/2": [60, 67, 83, 96, 99, 106, 109, 123, 126, 129, 136, 157, 159, 161, 167, 175, 180, 186, 199, 203, 226, 231, 232, 233, 240, 247, 262, 264, 277, 278, 287, 293, 297, 303, 313, 323, 337, 338, 360, 363, 373, 374, 384, 388, 402, 419, 441, 443, 444, 457, 465, 477, 483, 517, 526, 532, 549, 562, 575, 616, 634, 646, 657, 680, 748, 867]}, "(0, 0, ζ)": {"ζ = 0": [0, 0, 0, 72, 79, 113, 113, 124, 129, 133, 136, 148, 157, 166, 170, 171, 181, 188, 200, 208, 221, 223, 232, 239, 249, 251, 260, 265, 278, 279, 294, 300, 301, 314, 328, 340, 342, 345, 362, 363, 364, 378, 383, 388, 389, 418, 423, 443, 443, 453, 463, 478, 502, 508, 508, 538, 543, 559, 580, 583, 629, 644, 649, 747, 750, 867], "ζ = 1/4*": [41, 47, 74, 83, 85, 111, 113, 118, 131, 139, 145, 146, 150, 158, 166, 181, 188, 200, 206, 210, 216, 224, 230, 234, 246, 248, 258, 266, 270, 278, 299, 302, 304, 316, 320, 339, 340, 347, 357, 360, 368, 378, 380, 389, 396, 408, 422, 433, 446, 452, 470, 473, 501, 508, 514, 538, 540, 556, 584, 586, 626, 642, 659, 712, 792, 860], "ζ = 1/2": [69, 72, 81, 83, 102, 105, 112, 122, 130, 139, 143, 144, 151, 168, 180, 180, 193, 201, 203, 211, 219, 220, 227, 238, 245, 247, 255, 260, 274, 282, 287, 303, 309, 311, 322, 334, 340, 347, 355, 364, 368, 370, 383, 390, 400, 405, 415, 429, 448, 449, 470, 475, 500, 507, 520, 533, 544, 552, 587, 590, 623, 639, 681, 684, 834, 835]}}, "density_of_states": {"bin_width_cm-1": 50, "percent_of_modes": [1, 6, 12, 10, 10, 10, 10, 10, 7, 5, 6, 4, 5, 2, 1, 1, 1, 1], "percent_imaginary": "<0.1"}, "mean_frequency_cm-1": null, "zero_point_energy_meV_per_atom": null, "vibrational_entropy_J_per_K_mol_atoms": null, "isochoric_heat_capacity_J_per_K_mol_atoms": null}, "structure": {"cell": {"a": 6.328, "b": 6.446, "c": 7.542, "alpha": 73.21, "beta": 89.73, "gamma": 82.41}, "sites": [["Y", "2i", 0.2639, 0.4577, 0.3912], ["Y", "2i", 0.2634, 0.4631, 0.8838], ["Y", "2i", 0.4546, 0.993, 0.2499], ["Nb", "1a", 0, 0, 0], ["Nb", "1b", 0, 0, 0.5], ["O", "2i", 0.0745, 0.6672, 0.6053], ["O", "2i", 0.0785, 0.6774, 0.0528], ["O", "2i", 0.0877, 0.9574, 0.2617], ["O", "2i", 0.2904, 0.0683, 0.5174], ["O", "2i", 0.2914, 0.0711, 0.9494], ["O", "2i", 0.4427, 0.3476, 0.1649], ["O", "2i", 0.4602, 0.3608, 0.6594]], "relaxed_in": "r²SCAN", "starting_structure": "a guess, made by putting other elements into another crystal's structure, and relaxing or resizing it with learned potentials"}, "ground_state": {"method": "r²SCAN", "program": "our DFT code", "energy_above_hull_meV_per_atom": 7, "magnetic_order": "none"}, "notes_on_the_results": {"notes": ["There are imaginary modes at 1 of the 8 wavevectors that were calculated. The lowest calculated mode is 24i cm⁻¹ at q = (1/2, 1/2, 1/2). It has 62% of its kinetic energy on O and 33% on Y. O moves furthest. So the crystal would probably distort at 0 K, unless zero-point motion prevents it. Heat can make such a structure stable, which harmonic phonons can't show.", "The optical frequencies at Γ are without the shift of the longitudinal modes, which takes none above the highest.", "The sums over the modes don't count as values, since they need every mode to be real. With every imaginary mode taken as a real one of the same size, the sums over the zone give a mean frequency of 335 cm⁻¹, a zero-point energy of 62.3 meV per atom, and at 298 K an entropy of 20.4 and a heat capacity of 19.7 J/(K·mol of atoms)."]}, "run_times": {"this_property": ["Our DFT code, r²SCAN single point, 313 runs: from 13 s (22 atoms, 96 k-points) to 70 s (44 atoms, 48 k-points) on 16 vCPUs, summing to 3.0 h.", "Our DFT code, r²SCAN DFPT permittivity and Born charges with their ground state (22 atoms, 36 k-points, further k-points of its own for the field's response): 34 s on 16 vCPUs (AMD EPYC).", "phonopy, phonon spectrum and thermal properties from given force constants (22 atoms): 37 s on 4 vCPUs (Intel Xeon).", "phonopy, phonon density of states from given force constants (22 atoms): 12 s on 4 vCPUs (Intel Xeon).", "phonopy, phonon dispersion from given force constants (22 atoms): 2 s on 4 vCPUs (Intel Xeon).", "Together these used 48 vCPU-hours."]}}